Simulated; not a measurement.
{"step": "Al(CH3CH(CH2)CH3)* → Al* + CH3CH(CH2)CH3*", "abbreviations": {"CH3CH(CH2)CH3": "isobutyl, C4H9"}, "face": "η₂-CuAl(001)", "method": "r²SCAN+rVV10 single points in two plane-wave PAW programs, our DFT code and VASP 6.6.1 (at 600 eV, mostly on its GW or hard potentials, with real-space projectors and from a rough start in RPBE), on a saddle and the minima on its two sides, as rev-vdW-DF2 made them from a learned potential's path. They share the slab of 115 atoms, the k-mesh and the smearing. Both values are without spin, so that they can be compared. rev-vdW-DF2 found no moment at the saddle, though r²SCAN may have a lower, magnetic state. The minima needn't be the lowest states of the reactants and products, and a star marks what is adsorbed. This tests the programs, and says nothing of the functional's own error.", "bonded": {"before": "Al to 3 Al and 2 Cu; C to 1 Al", "top": "Al to 3 Al and 2 Cu; C to 1 Al", "after": "Al to 3 Al and 2 Cu; C to 1 Al"}, "top_above_the_minimum_before_it_eV": {"our DFT code": 0.192, "VASP": 0.193, "difference": "0.001 eV, 0.5% of their mean size"}, "top_above_the_minimum_after_it_eV": {"our DFT code": -0.033, "VASP": -0.033, "difference": "0.000 eV, of values near zero"}, "run_times": ["r²SCAN+rVV10 single point on a slab in our DFT code, with a search for lower electronic states, 3 runs (129 atoms): 287 to 617 s each on 16 vCPUs (AMD EPYC, Intel Xeon)."]}